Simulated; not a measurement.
{"material": "Fm-3m ScB₁₂(110) on Fm-3m ZrO₂(110)", "family": "metals on semiconductors and insulators", "design": {"substrate": "ZrO2 Fm-3m", "film": "ScB12", "fit": 1}, "method": "One abrupt interface between two stoichiometric slabs in vacuum, at 0 K, with the film strained to the substrate. Indices are on the axes of each space group's standard setting. Each crystal was relaxed beforehand in r²SCAN+rVV10 in VASP. The learned potential PET-MAD ranked its faces and endings, and with D3 chose the arrangement, and but for magnetic metals and some other magnets set the film's thinning and inner displacements and each slab's far face, which DFT holds as they are. r²SCAN+rVV10 in our DFT code (PAW, 480 eV, dipole correction) relaxed up to 6 Å on each side of the interface, and the same atoms of each slab alone, for up to three pairs of endings. The values are those of the pair with the highest work of separation less the cost of its two cuts, which is the potential's less what the bare slabs gain in DFT. Band edges are those of the unstrained bulk crystals in HSE06, plus any spin–orbit shift from r²SCAN in VASP, lined up by the atoms' potentials in each slab's middle, and followed to the interface along any field there.", "check_against_measurements": {"summary": "The barriers were compared with published measurements on 249 pairs, whatever face was measured and with a pair's two barriers related by its measured gap, and were 0.45 eV off for electrons and 0.53 for holes (root mean square), with the largest misses on wide gaps. Their differences between two substrates under one metal beat predicting none, though for electrons only narrowly without the gaps of over 5 eV, but those between two metals on one substrate didn't: they were 0.44 eV off against 0.38, though 70% of those measured at 0.2 eV or more had the right sign. The works were compared with those of 62 pairs, mostly from liquid drops on ceramics or glass and then raised by 28% (the median by which the solid metals' calculated surface energies exceed their liquids' measured surface tensions), and were 0.76 J/m² too high on average, most of all on nitrides, SiC and diamond, and their differences were worse than predicting none (1.04 against 0.54 J/m²). The dipole is unchecked. Where two metals' barriers were calculated to differ by 0.65 eV or more, the measured difference was typically a third of that, so a ranking of metals is the calculation's, and may not hold in real contacts. The 25 electron barriers that were calculated at 0.6 eV or less, with 1.5 eV or more for holes, were 0.5 eV too low on average. About a fifth of the library was added after this comparison: most of its magnets, ordered alloys and semimetals, every crystal of over 24 atoms, and those with Pr, Nd or a noble gas. Eleven electron barriers with those metals, seven of them Cr's, were then 0.77 eV off, or 0.43 without Cr on BN, which was 2.2 eV too low. Three more were stopped unfinished.", "properties": {"electron barrier": {"bar": "missed, with an error in a change of substrate of 0.63 eV, against a bar of 0.40 and 1.31 for predicting no change", "least_change_taken_as_resolved": "0.65 eV"}, "hole barrier": {"bar": "missed, with an error in a change of substrate of 0.80 eV, against a bar of 0.40 and 1.71 for predicting no change", "least_change_taken_as_resolved": "0.8 eV"}}, "failed": {"a barrier's change between two metals on one substrate": "an error of 0.44 eV, against a bar of 0.40 and 0.38 for predicting no change", "work of separation": "an error in a change of 1.04 J/m², against a bar of 0.45 and 0.54 for predicting no change"}}, "known_limit": "Against measurements of liquid metals on crystals with a gap, this method's works of separation did worse than predicting no change. They are those of ideal, clean faces, and can be many times the measured ones, above all on diamond, SiC and nitrides. Our DFT code often warns that a k-mesh, which is shifted off Γ, lacks the crystal's symmetry. For 107 bulk crystals with that warning, the HSE06 gaps were within 0.1 eV of VASP's. Its effect on the slabs is untested.", "warnings": ["Nothing tests how far the two crystals would react in time, or whether this interface could be grown. Other faces, endings or oxygen contents can give very different values."], "caution": "Some of these results are doubtful; see the notes after them.", "substrate": {"formula": "ZrO2", "space_group": "Fm-3m", "lattice_lengths_A": [5.081, 5.081, 5.081], "face": "(110)", "cells_in_the_ending": 1, "outer_planes_before_relaxing": "ZrO₂, ZrO₂ at 1.8 Å", "on_the_relaxed_bare_face": "each element's outermost atom lies at a depth of 0.0 Å for O and 0.3 Å for Zr", "hse06_gap_eV": 5.0, "r2scan_rvv10_gap_without_spin_orbit_coupling_eV": 3.89, "spin_orbit_coupling_included": true, "bare_ionisation_energy_eV": 6.54, "bare_electron_affinity_eV": 1.55}, "film": {"formula": "ScB12", "space_group": "Fm-3m", "lattice_lengths_A": [7.398, 7.398, 7.398], "face": "(110)", "cells_in_the_ending": 1, "outer_planes_before_relaxing": "B₅, B₅ at 0.9 Å, ScB₂ at 1.8 Å, B₅ at 2.6 Å", "on_the_relaxed_bare_face": "each element's outermost atom lies at a depth of 0.0 Å for B and 1.7 Å for Sc", "note": "The lattice lengths are the unstrained crystal's, and the bare levels the strained film's.", "bare_work_function_eV": 5.45}, "fit": "1 cell of ScB₁₂(110) on 2 of ZrO₂(110), with [1-10] along [001], in 36.5 Å² and 118 atoms; the film is strained by −2.9% and −2.9% in the plane and +0.7% along its normal", "values": {"electron_barrier_eV": 1.5, "hole_barrier_eV": 3.49, "work_of_separation_J_per_m2": 2.73, "shortest_distance_across_A": 1.43, "interface_dipole_eV": 2.4}, "standard_errors": {"work_of_separation_J_per_m2": 0.01, "electron_barrier_eV": 0.18, "hole_barrier_eV": 0.18, "interface_dipole_eV": 0.7, "shortest_distance_across_A": 0.01}, "definitions": {"electron_barrier_eV": "The substrate's conduction edge less the Fermi level.", "hole_barrier_eV": "The Fermi level less the substrate's valence edge.", "work_of_separation_J_per_m2": "The energy to part the interface into two relaxed slabs, with the film still strained.", "shortest_distance_across_A": "The shortest distance between an atom of the substrate and one of the film.", "interface_dipole_eV": "How far joining raises the film's levels against the substrate's, from where a common vacuum level puts them.", "standard_errors": "Rough allowances for tied endings, a field in a slab, charge in r²SCAN's bands or a semimetal's gap on the k-mesh. They aren't statistical, and leave out the method's own error."}, "search": ["the learned potential PET-MAD, with D3's dispersion, relaxed 32 placings of 2 pairs of endings, and has a work of separation of 2.92 J/m² for this one", "ZrO₂ ends, before relaxing and in one cell of its face, in ZrO₂, ZrO₂ at 1.8 Å", "ScB₁₂ ends, before relaxing and in one cell of its face, in B₅, B₅ at 0.9 Å, ScB₂ at 1.8 Å, B₅ at 2.6 Å"], "other_endings": ["in the same DFT with ScB₁₂ ending in ScB₂, B₅ at 0.9 Å, B₅ at 1.7 Å, ScB₂ at 2.6 Å, which ranks 0.00 J/m² behind: electron barrier 1.14 eV, hole barrier 3.85 eV, dipole +1.01 eV and work of separation 2.71 J/m², with a bare work function of 3.69 eV for ScB₁₂ and B–O nearest across (its joined cell's furthest atom, of B, moved 0.48 Å)", "another pair of endings ties with the first, in this ranking or in the potential's alone, so its values could have come first"], "bonding": "shortest distance across 1.43 Å (B–O, the film's atom first); contacts within 1.17 times their covalent radii and 0.7 Å of both atoms' shortest: B–O 5.5 per nm² at 1.43–1.52 Å, B–Zr 8.2 per nm² at 2.51–2.71 Å", "structure": {"cell_A": [[0.0, 5.081, 0.0], [-7.185, 0.0, 0.0], [0.0, 0.0, 43.2]], "symbols": "Zr O O Zr O O Zr O O Zr O O Zr O O Zr O O Zr O O Zr O O Zr O O Zr O O Zr O O Zr O O Zr O O Zr O O Zr O O Zr O O Zr O O Zr O O Zr O O Zr O O Zr O O Zr O O Sc B B B B B B B B B B B B Sc B B B B B B B B B B B B Sc B B B B B B B B B B B B Sc B B B B B B B B B B B B", "substrate_atoms": 66, "positions_from_the_learned_potential_A": [[-3.59, 5.08, 6.91], [-1.8, 1.23, 6.64], [-1.8, 3.86, 6.64], [-1.79, 2.54, 8.3], [-3.59, 3.8, 8.48], [-3.59, 1.27, 8.48], [-3.59, 0.0, 10.35], [-1.8, 1.27, 10.27], [-1.8, 3.82, 10.27], [-1.8, 2.54, 12.06], [-3.59, 3.81, 12.06], [-3.59, 1.27, 12.06], [-3.59, 0.0, 13.86], [-1.8, 1.27, 13.86], [-1.8, 3.81, 13.86], [-1.8, 2.54, 15.66], [-3.59, 3.81, 15.66], [-3.59, 1.27, 15.66], [-3.59, 0.0, 17.45], [-1.8, 1.27, 17.45], [-1.8, 3.81, 17.45], [-1.8, 2.54, 19.25], [-3.59, 3.81, 19.25], [-3.59, 1.27, 19.25], [-3.55, 5.06, 20.97], [-1.82, 1.06, 20.87], [-1.77, 3.67, 21.23], [-1.68, 2.86, 23.15], [-3.96, 4.14, 22.92], [-3.33, 1.64, 23.06], [-3.76, 0.28, 24.59], [-1.05, 2.09, 25.17], [-1.84, 4.59, 24.16], [-7.18, 5.08, 6.91], [-5.39, 1.23, 6.64], [-5.39, 3.86, 6.64], [-5.39, 2.54, 8.3], [-7.18, 3.8, 8.48], [-7.18, 1.27, 8.48], [-0.0, 0.0, 10.35], [-5.39, 1.27, 10.27], [-5.39, 3.82, 10.27], [-5.39, 2.54, 12.06], [0.0, 3.81, 12.06], [0.0, 1.27, 12.06], [0.0, 0.0, 13.86], [-5.39, 1.27, 13.86], [-5.39, 3.81, 13.86], [-5.39, 2.54, 15.66], [0.0, 3.81, 15.66], [0.0, 1.27, 15.66], [0.0, 0.0, 17.45], [-5.39, 1.27, 17.45], [-5.39, 3.81, 17.45], [-5.39, 2.54, 19.25], [0.0, 3.81, 19.25], [0.0, 1.27, 19.25], [-0.03, 0.03, 21.03], [-5.31, 1.21, 21.17], [-5.42, 3.75, 20.92], [-5.36, 2.59, 22.73], [-6.89, 4.01, 22.98], [-0.15, 1.48, 22.76], [-7.14, 0.31, 24.6], [-5.42, 1.51, 24.46], [-5.44, 4.27, 25.33], [-5.5, 1.01, 36.07], [-1.88, 2.8, 36.56], [-1.87, 4.36, 36.52], [-5.47, 3.81, 35.35], [-2.84, 0.19, 35.49], [-0.8, 1.94, 35.57], [-0.91, 0.2, 35.49], [-2.96, 1.93, 35.58], [-4.08, 4.43, 34.66], [-6.73, 2.7, 34.69], [-6.87, 4.43, 34.66], [-4.22, 2.7, 34.7], [-1.88, 1.15, 34.44], [-1.88, 3.58, 33.68], [-5.47, 0.09, 33.88], [-5.47, 1.79, 33.88], [-1.88, 1.16, 32.79], [-6.57, 2.63, 32.83], [-4.22, 4.4, 32.87], [-4.37, 2.63, 32.83], [-6.73, 4.39, 32.87], [-0.56, 1.85, 31.93], [-3.06, 0.13, 31.99], [-3.2, 1.85, 31.93], [-0.7, 0.13, 31.99], [-5.47, 3.63, 31.94], [-5.47, 0.96, 31.26], [-1.88, 2.78, 31.18], [-1.88, 4.44, 30.98], [-5.48, 3.37, 30.21], [-3.23, 0.27, 30.27], [-0.75, 2.01, 30.14], [-0.52, 0.28, 30.29], [-3.01, 2.0, 30.14], [-4.45, 4.52, 29.42], [-6.81, 2.84, 29.13], [-6.49, 4.53, 29.43], [-4.16, 2.82, 29.15], [-1.87, 0.93, 29.4], [-1.89, 3.63, 28.58], [-5.47, 0.16, 28.21], [-5.5, 1.82, 28.51], [-1.91, 1.15, 27.75], [-6.51, 2.59, 27.34], [-4.07, 4.28, 27.72], [-4.52, 2.61, 27.36], [-6.89, 4.29, 27.72], [-0.64, 1.75, 26.55], [-2.76, 5.06, 26.86], [-3.36, 1.5, 26.94], [-0.97, 0.05, 26.94], [-5.48, 3.94, 26.73]], "relaxed_positions_A": [[-3.59, 5.08, 6.91], [-1.8, 1.23, 6.64], [-1.8, 3.86, 6.64], [-1.79, 2.54, 8.3], [-3.59, 3.8, 8.48], [-3.59, 1.27, 8.48], [-3.59, 0.0, 10.35], [-1.8, 1.27, 10.27], [-1.8, 3.82, 10.27], [-1.8, 2.54, 12.06], [-3.59, 3.81, 12.06], [-3.59, 1.27, 12.06], [-3.59, 0.0, 13.86], [-1.8, 1.27, 13.86], [-1.8, 3.81, 13.86], [-1.8, 2.54, 15.66], [-3.59, 3.81, 15.66], [-3.59, 1.27, 15.66], [-3.59, 0.0, 17.45], [-1.8, 1.27, 17.45], [-1.8, 3.81, 17.45], [-1.8, 2.54, 19.25], [-3.59, 3.81, 19.25], [-3.59, 1.27, 19.25], [-3.55, 5.06, 21.02], [-1.82, 1.03, 20.84], [-1.79, 3.65, 21.22], [-1.69, 2.85, 23.18], [-3.97, 4.1, 22.95], [-3.35, 1.59, 22.97], [-3.77, 0.29, 24.58], [-1.15, 2.08, 25.15], [-1.84, 4.63, 24.11], [-7.18, 5.08, 6.91], [-5.39, 1.23, 6.64], [-5.39, 3.86, 6.64], [-5.39, 2.54, 8.3], [-7.18, 3.8, 8.48], [-7.18, 1.27, 8.48], [-0.0, 0.0, 10.35], [-5.39, 1.27, 10.27], [-5.39, 3.82, 10.27], [-5.39, 2.54, 12.06], [0.0, 3.81, 12.06], [0.0, 1.27, 12.06], [0.0, 0.0, 13.86], [-5.39, 1.27, 13.86], [-5.39, 3.81, 13.86], [-5.39, 2.54, 15.66], [0.0, 3.81, 15.66], [0.0, 1.27, 15.66], [0.0, 0.0, 17.45], [-5.39, 1.27, 17.45], [-5.39, 3.81, 17.45], [-5.39, 2.54, 19.25], [0.0, 3.81, 19.25], [0.0, 1.27, 19.25], [-0.03, 0.01, 21.05], [-5.33, 1.18, 21.14], [-5.41, 3.74, 20.92], [-5.38, 2.57, 22.71], [-6.89, 4.02, 22.98], [-0.16, 1.5, 22.72], [-7.16, 0.34, 24.59], [-5.43, 1.54, 24.46], [-5.47, 4.32, 25.39], [-5.53, 0.98, 36.1], [-1.91, 2.77, 36.59], [-1.9, 4.33, 36.56], [-5.5, 3.78, 35.39], [-2.87, 0.16, 35.52], [-0.83, 1.91, 35.61], [-0.94, 0.17, 35.53], [-2.99, 1.9, 35.62], [-4.1, 4.4, 34.7], [-6.75, 2.67, 34.72], [-6.9, 4.4, 34.7], [-4.25, 2.67, 34.74], [-1.91, 1.12, 34.48], [-1.91, 3.55, 33.72], [-5.5, 0.06, 33.92], [-5.5, 1.76, 33.91], [-1.91, 1.13, 32.83], [-6.6, 2.6, 32.87], [-4.24, 4.37, 32.91], [-4.4, 2.6, 32.87], [-6.76, 4.36, 32.91], [-0.59, 1.82, 31.96], [-3.09, 0.1, 32.03], [-3.22, 1.82, 31.97], [-0.73, 0.09, 32.03], [-5.5, 3.6, 31.98], [-5.49, 0.91, 31.39], [-1.91, 2.79, 31.23], [-1.91, 4.45, 30.97], [-5.51, 3.32, 30.23], [-3.29, 0.3, 30.33], [-0.82, 2.02, 30.15], [-0.52, 0.31, 30.35], [-3.0, 2.01, 30.15], [-4.55, 4.55, 29.49], [-6.86, 2.86, 29.14], [-6.46, 4.54, 29.49], [-4.17, 2.85, 29.17], [-1.9, 0.88, 29.42], [-1.91, 3.52, 28.47], [-5.51, 0.17, 28.23], [-5.53, 1.83, 28.51], [-1.92, 1.16, 27.76], [-6.55, 2.61, 27.35], [-4.1, 4.3, 27.77], [-4.53, 2.64, 27.38], [-6.93, 4.28, 27.78], [-0.69, 1.75, 26.56], [-2.78, 5.07, 26.87], [-3.36, 1.51, 26.97], [-1.0, 0.04, 26.92], [-5.52, 4.0, 26.78]], "largest_force_eV_per_A": 0.054}, "notes_on_the_results": {"warnings": ["ScB₁₂ has few states at its Fermi level, which its faces, strain or doping can therefore move, and it's calculated without spin–orbit coupling."]}, "run_times": ["structure search with the learned potential PET-MAD and D3 (118 atoms): 433 s on 16 vCPUs (AMD EPYC).", "r²SCAN+rVV10 potentials and edges of a bulk crystal in our DFT code (3 atoms): 3 s on 16 vCPUs (AMD EPYC).", "HSE06 band edges of a bulk crystal in our DFT code (3 atoms): 7 s on 16 vCPUs (Intel Xeon).", "r²SCAN+rVV10 relaxation of a slab in our DFT code, 5 runs (52 to 118 atoms): 45 to 653 s each on 16 vCPUs (AMD EPYC, Intel Xeon).", "r²SCAN+rVV10 single point of a slab in our DFT code, 2 runs (118 atoms): 194 to 472 s each on 60 vCPUs (AMD EPYC, Intel Xeon).", "r²SCAN+rVV10 single point of a slab in our DFT code, 3 runs (52 to 66 atoms): 85 to 157 s each on 16 vCPUs (Intel Xeon)."]}